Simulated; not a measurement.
{"title": "Ordered monolayers of R–SO₃H (R = octadecyl) on bare Co(0001)", "method": "Plane-wave PAW DFT in VASP 6.6.1, at 0 K with no vibrations. rev-vdW-DF2 relaxed the structures, and r²SCAN+rVV10, optB88-vdW and BEEF-vdW are single points on those. The three vdW-DFs use VASP's recommended PAW datasets at 500 eV, and r²SCAN+rVV10 harder ones at 600 eV. The single points have real-space projectors, a dipole correction and on a metal a finer mesh of k-points than the relaxations. Smearing is Gaussian, of 0.15 eV on a metal and otherwise 0.03, and energies are extrapolated to none. At each density, rigid molecules with extended chains were packed from random starts, the learned potential PET-MAD-S with D3 relaxed and varied the best of those, and DFT relaxed the lowest few. The free molecule is the lowest of up to four conformers, with its chain extended. The face is a ferromagnet, with collinear spins.", "known_errors": "This kind of calculation missed our marks against measured monolayers, each of which was compared at its measured density, or else at the one with the lowest energy per molecule. For 33 layers the change of work function was off by 0.5 to 0.6 eV (69 to 87%, by the functional), mostly too negative, which is about as poor as guessing one value. Only 8 of those were measured from a clean face, and there rev-vdW-DF2 was off by 0.4 eV (56%). The tilts of 22 were off by 23° (109%), mostly too large. The thicknesses of 13 were off by 18%, and the densities of 18 by 19%, both mostly too small. The energies are unchecked. A second, harder search of 55 random layers found a packing over 0.1 eV lower for 3 of them, by up to 0.3 eV (16%). It moved their changes of work function, which depend strongly on the packing, by about 0.14 eV (12%) on average, and by up to 1.6 eV. Finer k-points moved 16 layers' energies by at most 0.02 eV (0.3% on average). The layer is a perfect crystal with at most three molecules in its cell, on a flat face. So small a cell can space the heads unevenly, which overstates a layer's crowding. A real layer has disordered chains, domains and pinholes, and may rebuild the face, as thiolates do on Cu, Ag and Au by binding adatoms. The search started from the stated form of the head, with acidic protons free to move, so another form may be lower. No barrier to forming the layer, or to its falling apart, was calculated. The energies leave out the entropy that a gas loses on binding, and any solvent, so they don't by themselves say which density forms. ", "face": {"name": "bare Co(0001)", "made": "The slab was cut from the bulk crystal, with 4 atomic layers. The lowest 2 are held at the bulk's places. It keeps the lattice constants of r²SCAN+rVV10, and was relaxed again in each layer's own cell."}, "molecule": {"formula": "C₁₈H₃₈O₃S", "smiles": "OS(=O)(=O)CCCCCCCCCCCCCCCCCC", "R": "octadecyl"}, "equation": "R–SO₃H → RSO₃* + ½ H₂", "notation": "* marks what is on the face, and a negative energy is downhill from the clean face and the gas. A tilt is from the face's normal, and the thickness runs from the clean face's highest atom to each molecule's highest, both other than H, and is averaged over the cell's molecules. The change of work function is that of the vacuum level over the face, against that under the slab. The change of moment is the whole cell's spin less the clean slab's, and is uncertain by about 0.2 μB, a third of a thiolate's.", "layers": [{"molecules_per_nm²": 4.76, "area_per_molecule_Å²": 21.0, "molecules_in_the_cell": 1, "k_points": "10×10, and 7×7 in r²SCAN+rVV10", "energy_of_the_equation_per_molecule_eV": {"rev-vdW-DF2": -2.71, "r²SCAN+rVV10": -2.92, "optB88-vdW": -3.48, "BEEF-vdW": -1.92}, "energy_per_area_in_rev-vdW-DF2_eV_per_nm²": -12.9, "change_of_work_function_eV": {"rev-vdW-DF2": -2.03, "r²SCAN+rVV10": -2.09, "optB88-vdW": -1.98, "BEEF-vdW": -1.82}, "change_of_moment_per_molecule_μB": {"rev-vdW-DF2": 0.0, "r²SCAN+rVV10": 0.3, "optB88-vdW": 0.0, "BEEF-vdW": 0.1}, "work_function_of_the_clean_slab_eV": {"rev-vdW-DF2": 5.22, "r²SCAN+rVV10": 5.1, "optB88-vdW": 5.24, "BEEF-vdW": 5.13}, "tilt_of_each_tail_degrees": [36], "thickness_Å": 21.6, "gauche_bonds_within_the_cell's_tails": 0, "each_molecule's_bonds_to_the_face_Å": ["O–Co 2.06, O–Co 2.08"], "packings_relaxed_with_the_potential": 80, "DFT's_other_packings_above_it_eV_per_molecule": [0.05]}, {"molecules_per_nm²": 3.81, "area_per_molecule_Å²": 26.3, "molecules_in_the_cell": 1, "k_points": "7×10, and 5×7 in r²SCAN+rVV10", "energy_of_the_equation_per_molecule_eV": {"rev-vdW-DF2": -2.61, "r²SCAN+rVV10": -2.84, "optB88-vdW": -3.39, "BEEF-vdW": -1.7}, "energy_per_area_in_rev-vdW-DF2_eV_per_nm²": -9.9, "change_of_work_function_eV": {"rev-vdW-DF2": -0.53, "r²SCAN+rVV10": -0.58, "optB88-vdW": -0.47, "BEEF-vdW": -0.35}, "change_of_moment_per_molecule_μB": {"rev-vdW-DF2": 0.1, "r²SCAN+rVV10": 0.4, "optB88-vdW": 0.0, "BEEF-vdW": 0.1}, "work_function_of_the_clean_slab_eV": {"rev-vdW-DF2": 5.22, "r²SCAN+rVV10": 5.11, "optB88-vdW": 5.24, "BEEF-vdW": 5.13}, "tilt_of_each_tail_degrees": [52], "thickness_Å": 17.5, "gauche_bonds_within_the_cell's_tails": 0, "each_molecule's_bonds_to_the_face_Å": ["O–Co 1.99, O–Co 1.99"], "packings_relaxed_with_the_potential": 80, "DFT's_other_packings_above_it_eV_per_molecule": [0.02, 0.06]}, {"molecules_per_nm²": 3.17, "area_per_molecule_Å²": 31.5, "molecules_in_the_cell": 1, "k_points": "7×9, and 5×6 in r²SCAN+rVV10", "energy_of_the_equation_per_molecule_eV": {"rev-vdW-DF2": -2.69, "r²SCAN+rVV10": -2.79, "optB88-vdW": -3.42, "BEEF-vdW": -2.11}, "energy_per_area_in_rev-vdW-DF2_eV_per_nm²": -8.5, "change_of_work_function_eV": {"rev-vdW-DF2": -0.14, "r²SCAN+rVV10": -0.19, "optB88-vdW": -0.09, "BEEF-vdW": 0.03}, "change_of_moment_per_molecule_μB": {"rev-vdW-DF2": 0.0, "r²SCAN+rVV10": 0.6, "optB88-vdW": 0.0, "BEEF-vdW": 0.1}, "work_function_of_the_clean_slab_eV": {"rev-vdW-DF2": 5.22, "r²SCAN+rVV10": 5.12, "optB88-vdW": 5.24, "BEEF-vdW": 5.14}, "tilt_of_each_tail_degrees": [55], "thickness_Å": 15.9, "gauche_bonds_within_the_cell's_tails": 0, "each_molecule's_bonds_to_the_face_Å": ["O–Co 1.98, O–Co 2.00"], "packings_relaxed_with_the_potential": 80, "DFT's_other_packings_above_it_eV_per_molecule": [0.09, 0.11]}], "between_the_densities": {"molecules_per_nm²_with_the_lowest_energy_per_molecule": {"rev-vdW-DF2": 4.76, "r²SCAN+rVV10": 4.76, "optB88-vdW": 4.76, "BEEF-vdW": 3.17}, "one_density_is_within_0.05_eV_of_the_lowest_in_every_method": false, "energy_of_each_added_molecule_eV": {"from 3.17 to 3.81 per nm²": {"rev-vdW-DF2": -2.2, "r²SCAN+rVV10": -3.1, "optB88-vdW": -3.2, "BEEF-vdW": 0.4}, "from 3.81 to 4.76 per nm²": {"rev-vdW-DF2": -3.1, "r²SCAN+rVV10": -3.3, "optB88-vdW": -3.8, "BEEF-vdW": -2.8}}, "note": "An added molecule's energy is a small difference between two layers, which magnifies their errors several times."}, "structure_of_one_layer": {"molecules_per_nm²": 4.76, "cell_Å": [[2.463, 4.267, 0.0], [-4.927, 0.0, 0.0], [0.0, 0.0, 48.0]], "atoms_Å": ["Co -2.46 1.42 1.00 held", "Co -1.23 0.71 3.00 held", "Co -2.46 1.43 5.03", "Co -1.20 0.73 6.93", "Co 0.00 1.42 1.00 held", "Co -3.69 0.71 3.00 held", "Co 0.02 1.43 5.03", "Co -3.67 0.69 6.97", "Co -1.23 3.56 1.00 held", "Co 0.00 2.84 3.00 held", "Co -1.25 3.55 5.04", "Co -0.02 2.86 6.97", "Co 1.23 3.56 1.00 held", "Co -2.46 2.84 3.00 held", "Co 1.23 3.56 5.04", "Co -2.51 2.82 7.01", "O -3.09 -0.02 8.84", "S -4.34 -0.28 9.64", "O -5.16 0.92 9.81", "O -5.07 -1.44 9.07", "C -3.76 -0.79 11.25", "C -2.93 0.29 11.93", "C -2.45 -0.18 13.31", "C -1.54 0.83 14.00", "C -1.07 0.37 15.38", "C -0.14 1.36 16.08", "C 0.33 0.90 17.46", "C 1.26 1.89 18.15", "C 1.73 1.43 19.52", "C 2.66 2.41 20.22", "C 3.13 1.94 21.59", "C 4.07 2.93 22.29", "C 4.54 2.45 23.66", "C 5.47 3.43 24.37", "C 5.93 2.94 25.74", "C 6.86 3.91 26.46", "C 7.30 3.42 27.84", "C 8.21 4.41 28.57", "H -3.20 -1.71 11.07", "H -4.68 -1.03 11.82", "H -3.52 1.21 12.03", "H -2.06 0.53 11.28", "H -1.91 -1.14 13.21", "H -3.32 -0.39 13.95", "H -0.66 1.03 13.36", "H -2.06 1.80 14.10", "H -1.95 0.19 16.03", "H -0.56 -0.61 15.29", "H 0.74 1.55 15.43", "H -0.65 2.34 16.17", "H 0.84 -0.08 17.36", "H -0.56 0.72 18.10", "H 0.75 2.87 18.24", "H 2.14 2.08 17.50", "H 2.23 0.45 19.43", "H 0.84 1.24 20.17", "H 3.54 2.60 19.57", "H 2.15 3.39 20.32", "H 3.64 0.96 21.49", "H 2.25 1.76 22.24", "H 4.95 3.11 21.65", "H 3.56 3.90 22.40", "H 5.04 1.47 23.56", "H 3.66 2.26 24.31", "H 6.36 3.61 23.73", "H 4.97 4.40 24.47", "H 6.44 1.96 25.63", "H 5.04 2.74 26.37", "H 6.35 4.89 26.57", "H 7.75 4.11 25.84", "H 6.41 3.22 28.46", "H 7.82 2.45 27.73", "H 7.70 5.37 28.74", "H 9.12 4.62 27.98", "H 8.53 4.02 29.55"]}, "run_times": ["rev-vdW-DF2 relaxation of a molecule in VASP, with the learned potential PET-MAD-S choosing the steps, 3 runs (60 atoms): 833 to 1,070 s each on 32 vCPUs (AMD EPYC).", "single points of a molecule in VASP, in rev-vdW-DF2, optB88-vdW, BEEF-vdW (60 atoms): 626 s on 32 vCPUs (AMD EPYC).", "single points of a molecule in VASP, in r²SCAN+rVV10 (60 atoms): 760 s on 32 vCPUs (AMD EPYC).", "rev-vdW-DF2 relaxation of a molecule in VASP, with the learned potential PET-MAD-S choosing the steps (2 atoms): 160 s on 8 vCPUs (AMD EPYC).", "single points of a molecule in VASP, in rev-vdW-DF2, optB88-vdW, BEEF-vdW (2 atoms): 206 s on 8 vCPUs (AMD EPYC).", "single points of a molecule in VASP, in r²SCAN+rVV10 (2 atoms): 183 s on 8 vCPUs (AMD EPYC).", "search over packings with the learned potential PET-MAD-S and D3, 3 runs (75 to 83 atoms): 271 to 457 s each on 16 vCPUs (AMD EPYC, Intel Xeon).", "rev-vdW-DF2 relaxation in VASP, with the learned potential PET-MAD-S choosing the steps, 9 runs (75 to 83 atoms): 4,074 to 16,738 s each on 32 vCPUs (AMD EPYC).", "rev-vdW-DF2 relaxation in VASP, with the learned potential PET-MAD-S choosing the steps, 8 runs (16 to 24 atoms): 1,540 to 5,127 s each on 16 vCPUs (AMD EPYC).", "single points in VASP, in rev-vdW-DF2, optB88-vdW, BEEF-vdW, with spin, 8 runs (16 to 83 atoms): 3,681 to 8,549 s each on 32 vCPUs (AMD EPYC, Intel Xeon).", "single points in VASP, in r²SCAN+rVV10, with spin, 6 runs (16 to 83 atoms): 5,676 to 14,352 s each on 32 vCPUs (AMD EPYC)."]}